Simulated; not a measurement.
{"material": "P6₃mc ZnO(11-20) on I-42m Ag₂ZnSnS₄(001)", "family": "junctions of semiconductors and insulators", "design": {"substrate": "Ag2ZnSnS4", "film": "ZnO", "fit": 1}, "method": "One abrupt interface between two stoichiometric slabs in vacuum, at 0 K, with the film strained to the substrate. Indices are on the axes of each space group's standard setting. Each crystal was relaxed beforehand in r²SCAN+rVV10 in VASP. The learned potential PET-MAD ranked its faces and endings, and with D3 chose the arrangement, and but for magnetic metals and some other magnets set the film's thinning and inner displacements and each slab's far face, which DFT holds as they are. r²SCAN+rVV10 in our DFT code (PAW, 480 eV, dipole correction) relaxed up to 6 Å on each side of the interface, and the same atoms of each slab alone, for up to three pairs of endings. The values are those of the pair with the highest work of separation less the cost of its two cuts, which is the potential's less what the bare slabs gain in DFT. Band edges are those of the unstrained bulk crystals in HSE06, plus any spin–orbit shift from r²SCAN in VASP, lined up by the atoms' potentials in each slab's middle, and followed to the interface along any field there.", "check_against_measurements": {"summary": "The valence offsets were compared with published measurements on 103 pairs, whatever face was measured, and the conduction offsets on 40, many of them derived from measured gaps. They were 0.91 and 0.93 eV off (root mean square). Half of the valence offsets were within 0.38 eV, but 19 missed by over 1 eV, and the worst by 3.9 eV. Sorted afterwards, those with a face that is said to be made neutral by a partly filled plane, or with a warning of a field, did no better than predicting no change, and those with a gap of over 6 eV were about 1.2 eV off. The work and the dipole are unchecked. About a fifth of the library was added after this comparison: most of its magnets, ordered alloys and semimetals, every crystal of over 24 atoms, and those with Pr, Nd or a noble gas.", "properties": {"valence offset": {"bar": "missed, with a mean error in a change of 0.92 eV, against a bar of 0.35 and 1.76 for predicting no change", "least_change_taken_as_resolved": "0.95 eV"}, "conduction offset": {"bar": "missed, with a mean error in a change of 0.70 eV, against a bar of 0.35 and 1.42 for predicting no change", "least_change_taken_as_resolved": "0.95 eV"}}}, "warnings": ["Nothing tests how far the two crystals would react in time, or whether this interface could be grown. Other faces, endings or oxygen contents can give very different values."], "caution": "Some of these results are doubtful; see the notes after them.", "substrate": {"formula": "Ag2ZnSnS4", "space_group": "I-42m", "lattice_lengths_A": [5.451, 5.451, 12.152], "face": "(001)", "cells_in_the_ending": 1, "outer_planes_before_relaxing": "Ag, S₂ at 1.6 Å (the cut goes through a plane of Ag₂, and leaves it partly filled, with Ag)", "on_the_relaxed_bare_face": "each element's outermost atom lies at a depth of 0.0 Å for Ag, 0.4 Å for S, 1.8 Å for Zn and 1.9 Å for Sn", "hse06_gap_eV": 1.32, "r2scan_rvv10_gap_without_spin_orbit_coupling_eV": 0.64, "spin_orbit_coupling_included": true, "bare_ionisation_energy_eV": 5.62, "bare_electron_affinity_eV": 4.3}, "film": {"formula": "ZnO", "space_group": "P6_3mc", "lattice_lengths_A": [3.232, 3.232, 5.202], "face": "(11-20)", "cells_in_the_ending": 1, "outer_planes_before_relaxing": "Zn₂O₂, Zn₂O₂ at 1.6 Å", "on_the_relaxed_bare_face": "each element's outermost atom lies at a depth of 0.0 Å for O and 0.2 Å for Zn", "note": "The lattice lengths are the unstrained crystal's, and the bare levels the strained film's.", "hse06_gap_eV": 2.52, "r2scan_rvv10_gap_without_spin_orbit_coupling_eV": 1.19, "spin_orbit_coupling_included": true, "bare_ionisation_energy_eV": 7.16, "bare_electron_affinity_eV": 4.64}, "fit": "1 cell of ZnO(11-20) on 1 of Ag₂ZnSnS₄(001), with [1-100] along [100], in 29.7 Å² and 88 atoms; the film is strained by +4.8% and −2.6% in the plane and −0.8% along its normal", "values": {"valence_offset_eV": -0.81, "conduction_offset_eV": 0.39, "work_of_separation_J_per_m2": 0.99, "shortest_distance_across_A": 2.21, "interface_dipole_eV": 0.73, "alignment": "straddling (type I), with the lower conduction edge in Ag₂ZnSnS₄ and the higher valence edge in Ag₂ZnSnS₄"}, "standard_errors": {}, "definitions": {"valence_offset_eV": "The film's valence edge less the substrate's.", "conduction_offset_eV": "The film's conduction edge less the substrate's.", "work_of_separation_J_per_m2": "The energy to part the interface into two relaxed slabs, with the film still strained.", "shortest_distance_across_A": "The shortest distance between an atom of the substrate and one of the film.", "interface_dipole_eV": "How far joining raises the film's levels against the substrate's, from where a common vacuum level puts them."}, "search": ["the learned potential PET-MAD, with D3's dispersion, relaxed 32 placings, and has a work of separation of 1.00 J/m² for this one", "Ag₂ZnSnS₄ ends, before relaxing and in one cell of its face, in Ag, S₂ at 1.6 Å (the cut goes through a plane of Ag₂, and leaves it partly filled, with Ag)", "ZnO ends, before relaxing and in one cell of its face, in Zn₂O₂, Zn₂O₂ at 1.6 Å"], "other_endings": [], "bonding": "shortest distance across 2.21 Å (O–Ag, the film's atom first); contacts within 1.17 times their covalent radii and 0.7 Å of both atoms' shortest: O–Ag 3.4 per nm² at 2.21 Å, Zn–S 6.7 per nm² at 2.48–2.63 Å, Zn–Ag 3.4 per nm² at 2.75 Å", "structure": {"cell_A": [[5.451, 0.0, 0.0], [0.0, 5.451, 0.0], [0.0, 0.0, 57.6]], "symbols": "Ag S S Zn Sn S S Ag Ag S S Zn Sn S S Ag Ag S S Zn Sn S S Ag Ag S S Zn Sn S S Ag Zn Zn O O Zn Zn O O Zn Zn O O Zn Zn O O Zn Zn O O Zn Zn O O Zn Zn O O Zn Zn O O Zn Zn O O Zn Zn O O Zn Zn O O Zn Zn O O Zn Zn O O Zn Zn O O", "substrate_atoms": 32, "positions_from_the_learned_potential_A": [[2.72, 0.0, 6.51], [1.13, 1.62, 6.92], [4.31, 3.84, 6.91], [2.72, 2.73, 8.31], [5.45, 0.0, 8.36], [4.03, 1.4, 9.75], [1.42, 4.07, 9.75], [0.0, 2.73, 11.4], [2.73, 0.0, 11.4], [4.12, 4.12, 13.03], [1.33, 1.33, 13.03], [0.0, 0.0, 14.43], [2.73, 2.73, 14.43], [1.33, 4.12, 15.83], [4.12, 1.33, 15.83], [2.73, 0.0, 17.47], [0.0, 2.73, 17.47], [1.4, 1.4, 19.11], [4.05, 4.05, 19.11], [2.73, 2.73, 20.51], [0.0, 0.0, 20.51], [4.05, 1.4, 21.91], [1.4, 4.05, 21.91], [0.0, 2.73, 23.55], [2.73, 0.0, 23.55], [4.14, 4.12, 25.17], [1.33, 1.35, 25.2], [5.44, 0.0, 26.58], [2.76, 2.75, 26.6], [1.34, 4.16, 27.98], [3.9, 1.11, 27.96], [0.44, 2.06, 28.96], [0.75, 2.02, 50.86], [4.84, 4.75, 50.86], [1.02, 3.84, 51.09], [4.58, 1.12, 51.09], [3.66, 1.87, 49.55], [1.93, 4.59, 49.55], [3.75, 3.85, 49.51], [1.85, 1.13, 49.51], [0.97, 1.87, 47.88], [4.62, 4.6, 47.88], [1.01, 3.86, 47.92], [4.59, 1.14, 47.92], [3.71, 1.86, 46.31], [1.88, 4.58, 46.31], [3.72, 3.85, 46.31], [1.88, 1.13, 46.31], [0.99, 1.86, 44.71], [4.6, 4.58, 44.71], [0.99, 3.85, 44.7], [4.6, 1.13, 44.71], [3.71, 1.86, 43.1], [1.88, 4.58, 43.1], [3.72, 3.85, 43.1], [1.88, 1.13, 43.1], [0.99, 1.86, 41.5], [4.6, 4.58, 41.5], [0.99, 3.85, 41.5], [4.6, 1.13, 41.5], [3.71, 1.86, 39.9], [1.88, 4.58, 39.9], [3.72, 3.85, 39.9], [1.88, 1.13, 39.9], [0.99, 1.86, 38.29], [4.6, 4.58, 38.29], [0.99, 3.85, 38.29], [4.6, 1.13, 38.29], [3.71, 1.86, 36.69], [1.88, 4.58, 36.69], [3.72, 3.85, 36.69], [1.88, 1.13, 36.69], [0.98, 1.87, 35.11], [4.61, 4.59, 35.09], [0.99, 3.86, 35.08], [4.6, 1.12, 35.09], [3.69, 1.87, 33.52], [1.89, 4.59, 33.48], [3.73, 3.86, 33.49], [1.86, 1.13, 33.52], [0.92, 1.88, 31.97], [4.63, 4.58, 31.85], [1.02, 3.86, 31.86], [4.56, 1.12, 31.9], [3.54, 1.95, 30.44], [2.03, 4.65, 30.33], [3.74, 3.82, 30.31], [1.82, 1.1, 30.41]], "relaxed_positions_A": [[2.72, 0.0, 6.51], [1.13, 1.62, 6.92], [4.31, 3.84, 6.91], [2.72, 2.73, 8.31], [5.45, 0.0, 8.36], [4.03, 1.4, 9.75], [1.42, 4.07, 9.75], [0.0, 2.73, 11.4], [2.73, 0.0, 11.4], [4.12, 4.12, 13.03], [1.33, 1.33, 13.03], [0.0, 0.0, 14.43], [2.73, 2.73, 14.43], [1.33, 4.12, 15.83], [4.12, 1.33, 15.83], [2.73, 0.0, 17.47], [0.0, 2.73, 17.47], [1.4, 1.4, 19.11], [4.05, 4.05, 19.11], [2.73, 2.73, 20.51], [0.0, 0.0, 20.51], [4.05, 1.4, 21.91], [1.4, 4.05, 21.91], [0.0, 2.73, 23.55], [2.73, 0.0, 23.55], [4.14, 4.12, 25.17], [1.33, 1.36, 25.2], [5.44, 0.02, 26.57], [2.76, 2.75, 26.61], [1.32, 4.16, 27.98], [3.89, 1.1, 27.97], [0.44, 2.05, 28.98], [0.75, 2.03, 50.86], [4.85, 4.76, 50.86], [1.02, 3.85, 51.09], [4.58, 1.12, 51.09], [3.67, 1.87, 49.55], [1.94, 4.6, 49.55], [3.75, 3.86, 49.51], [1.85, 1.13, 49.51], [0.97, 1.88, 47.88], [4.63, 4.6, 47.88], [1.01, 3.87, 47.92], [4.59, 1.14, 47.92], [3.71, 1.86, 46.31], [1.88, 4.59, 46.31], [3.72, 3.86, 46.31], [1.88, 1.13, 46.31], [0.99, 1.86, 44.71], [4.61, 4.59, 44.71], [1.0, 3.86, 44.71], [4.61, 1.13, 44.71], [3.71, 1.86, 43.1], [1.88, 4.59, 43.1], [3.72, 3.86, 43.1], [1.88, 1.13, 43.1], [0.99, 1.86, 41.5], [4.61, 4.59, 41.5], [1.0, 3.86, 41.5], [4.61, 1.13, 41.5], [3.71, 1.86, 39.9], [1.88, 4.59, 39.9], [3.72, 3.86, 39.9], [1.88, 1.13, 39.9], [0.99, 1.86, 38.29], [4.61, 4.59, 38.29], [1.0, 3.86, 38.29], [4.61, 1.13, 38.29], [3.71, 1.86, 36.69], [1.88, 4.59, 36.69], [3.72, 3.86, 36.69], [1.88, 1.13, 36.69], [0.98, 1.88, 35.11], [4.61, 4.59, 35.08], [1.0, 3.86, 35.08], [4.6, 1.13, 35.1], [3.69, 1.88, 33.52], [1.9, 4.59, 33.48], [3.73, 3.86, 33.49], [1.87, 1.13, 33.53], [0.93, 1.89, 31.97], [4.63, 4.58, 31.84], [1.02, 3.86, 31.85], [4.57, 1.12, 31.9], [3.56, 1.94, 30.43], [2.03, 4.64, 30.32], [3.74, 3.82, 30.31], [1.82, 1.1, 30.42]], "largest_force_eV_per_A": 0.015}, "notes_on_the_results": {"known_limit": "Our DFT code often warns that a k-mesh, which is shifted off Γ, lacks the crystal's symmetry. For 107 bulk crystals with that warning, the HSE06 gaps were within 0.1 eV of VASP's. Its effect on the slabs is untested. ", "warnings": ["Ag₂ZnSnS₄'s bare levels, and so the dipole, are those of its partly filled plane, and may be far from a real surface's. So may the line-up, where the crystals hardly bond."]}, "run_times": ["structure search with the learned potential PET-MAD and D3 (88 atoms): 176 s on 16 vCPUs (Intel Xeon).", "r²SCAN+rVV10 potentials and edges of a bulk crystal in our DFT code, 2 runs (4 to 8 atoms): 4 to 5 s each on 16 vCPUs (AMD EPYC).", "HSE06 band edges of a bulk crystal in our DFT code, 2 runs (4 to 8 atoms): 12 to 13 s each on 16 vCPUs (AMD EPYC, Intel Xeon).", "r²SCAN+rVV10 relaxation of a slab in our DFT code, 3 runs (32 to 88 atoms): 26 to 128 s each on 16 vCPUs (AMD EPYC, Intel Xeon).", "r²SCAN+rVV10 single point of a slab in our DFT code, 3 runs (32 to 88 atoms): 19 to 86 s each on 16 vCPUs (AMD EPYC)."]}